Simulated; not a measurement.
{"subject": "Segregation of Ag to the Σ27 (115)[1-10] symmetric tilt boundary of Cu (fcc)", "series": ["Guests at the Σ27 (115)[1-10] symmetric tilt boundary of Cu (fcc), in which the guest changes", "Ag at the grain boundaries of Cu (fcc), in which the boundary changes", "Ag at the Σ27 (115)[1-10] symmetric tilt boundary of fcc metals, in which the host changes"], "method": "Plane-wave PAW r²SCAN, at a cutoff of 450 eV, with no spin–orbit coupling, zero-point energy or entropy. The periodic cell has 216 sites and one guest for every 1.00 nm² of the boundary, 7.6 Å from its images. Its size is fixed, and its second boundary, whose atoms are held, is 12.5 Å away. The learned potential PET-MAD proposed forms at the boundary from 25 starts. r²SCAN relaxed 7 of those forms, mostly the likeliest to be lowest. The perfect crystal, in a cell of 108 sites, was searched likewise. The starts had the guest both on sites and in holes, and an atom that it replaces goes to the perfect crystal. A guest beside a vacancy wasn't tried, and a large one may lie lower there. Relaxations ran to 0.015 eV/Å, looser than the program's default, on 3 k-points with a Gaussian smearing of 0.25 eV. Each energy is a single point on 24 k-points, at a smearing of 0.15 eV, with a search for lower electronic states, extrapolated to no smearing. In those the program solves a few k-points and interpolates to the rest, which isn't its default, and the search's trials take a coarser mesh. The other cells' meshes are about as dense. The other methods are such single points on r²SCAN's lowest structures, scaled to their own volume of Cu: PBEsol (360 eV, lengths × 0.9964) and RPBE (360 eV, lengths × 1.0269). Neighbours are an element's atoms up to 1.25 times as far as its nearest. A segregation energy is a form's energy less that of the guest's lowest form in the perfect crystal, so a negative one means that the boundary binds it. Whether the guest would dissolve or precipitate isn't tested.", "known_errors": "In our tests on 14 cases in metals, twice the area moved the lowest segregation energy by 0.04 eV on average (6% of the mean size, and at most 0.20 eV), and the change in the work of separation by 0.05 eV on average (5% of the mean size, and at most 0.39 eV). Harder searches on other potentials found a form over 0.05 eV lower, in the bulk or at the boundary, in none of 40 random cases, and on the faces in 1 of 40.", "lab_check": "This sort missed its lab check, of segregation energies in metals. Differences between guests' enthalpies in one metal were off by 0.43 eV, or 139% of their measured size. The median of three of our higher-energy boundaries stood for a polycrystal. Ours is the lowest site's energy at 0 K, while a measurement is made hot, and averages over many sites.", "clean_boundary": {"method": "r²SCAN", "crystal": "fcc", "sigma": 27, "disorientation_deg": 31.59, "energy_J_m2": 0.767, "excess_volume_A": 0.1, "work_of_separation_J_m2": 3.08, "roomiest_hole_radius_A": 1.9, "roomiest_hole_radius_in_the_bulk_A": 1.79, "repeat_in_coincidence_cells": 2, "found_by": "A search of 4,129 trials on interatomic potentials, ranked by the learned PET-MAD, varied the grains' slide, the boundary's number of atoms and its repeat, at the crystal's composition. r²SCAN relaxed the lowest candidates, and this is the lowest of those that ended soundly, or the simplest that ties with it. Another form lies within 3% of its energy."}, "in_the_perfect_crystal": [{"form": "in place of Cu", "r²SCAN": {"site_without_the_guest": {"neighbours": "12 Cu at a mean 2.53 Å", "Voronoi_volume_A3": 11.4}, "guest_to_neighbours_A": {"Cu": [2.59, 2.59, 2.59, 2.59, 2.59, 2.59, 2.59, 2.59, 2.59, 2.59, 2.59, 2.59]}, "guest_Voronoi_volume_A3": 12.3, "largest_move_of_the_host_A": 0.06, "guest_Bader_charge_e": -0.17}}], "at_the_boundary": [{"form": "in place of Cu, 3.0 Å from the plane (the roomiest site)", "such_places_per_nm2": 6.02, "r²SCAN": {"site_without_the_guest": {"neighbours": "13 Cu at a mean 2.64 Å", "Voronoi_volume_A3": 12.6}, "guest_to_neighbours_A": {"Cu": [2.58, 2.58, 2.67, 2.67, 2.67, 2.72, 2.72, 2.73, 2.73, 2.73, 2.73, 2.75, 2.83]}, "guest_Voronoi_volume_A3": 13.5, "largest_move_of_the_host_A": 0.13, "guest_Bader_charge_e": -0.12, "segregation_energy_eV": -0.49}}, {"form": "in place of Cu, 1.0 Å from the plane", "such_places_per_nm2": 6.02, "r²SCAN": {"site_without_the_guest": {"neighbours": "12 Cu at a mean 2.57 Å", "Voronoi_volume_A3": 12.0}, "guest_to_neighbours_A": {"Cu": [2.58, 2.58, 2.59, 2.6, 2.61, 2.63, 2.63, 2.69, 2.69, 2.69, 2.8, 2.8, 3.17]}, "guest_Voronoi_volume_A3": 13.2, "largest_move_of_the_host_A": 0.2, "guest_Bader_charge_e": -0.13, "segregation_energy_eV": -0.27}}, {"form": "in place of Cu, 2.0 Å from the plane", "such_places_per_nm2": 6.02, "r²SCAN": {"site_without_the_guest": {"neighbours": "12 Cu at a mean 2.56 Å", "Voronoi_volume_A3": 11.7}, "guest_to_neighbours_A": {"Cu": [2.53, 2.53, 2.57, 2.57, 2.57, 2.61, 2.61, 2.65, 2.66, 2.7, 2.7, 2.89]}, "guest_Voronoi_volume_A3": 12.8, "largest_move_of_the_host_A": 0.12, "guest_Bader_charge_e": -0.16, "segregation_energy_eV": -0.15}}, {"form": "in place of Cu, 2.6 Å from the plane", "such_places_per_nm2": 6.02, "r²SCAN": {"site_without_the_guest": {"neighbours": "12 Cu at a mean 2.54 Å", "Voronoi_volume_A3": 11.5}, "guest_to_neighbours_A": {"Cu": [2.56, 2.56, 2.57, 2.57, 2.57, 2.58, 2.6, 2.64, 2.64, 2.64, 2.65, 2.67]}, "guest_Voronoi_volume_A3": 12.5, "largest_move_of_the_host_A": 0.11, "guest_Bader_charge_e": -0.18, "segregation_energy_eV": -0.07}}, {"form": "in place of Cu, 0.3 Å from the plane", "such_places_per_nm2": 6.02, "r²SCAN": {"site_without_the_guest": {"neighbours": "12 Cu at a mean 2.55 Å", "Voronoi_volume_A3": 11.5}, "guest_to_neighbours_A": {"Cu": [2.53, 2.53, 2.57, 2.57, 2.59, 2.6, 2.62, 2.62, 2.62, 2.63, 2.7, 2.9, 3.08]}, "guest_Voronoi_volume_A3": 12.6, "largest_move_of_the_host_A": 0.18, "guest_Bader_charge_e": -0.17, "segregation_energy_eV": -0.06}}, {"form": "in place of Cu, 1.4 Å from the plane", "such_places_per_nm2": 6.02, "r²SCAN": {"site_without_the_guest": {"neighbours": "11 Cu at a mean 2.49 Å", "Voronoi_volume_A3": 11.5}, "guest_off_that_site_A": 0.35, "guest_to_neighbours_A": {"Cu": [2.58, 2.58, 2.59, 2.6, 2.6, 2.6, 2.62, 2.62, 2.62, 2.68, 2.69]}, "guest_Voronoi_volume_A3": 13.4, "largest_move_of_the_host_A": 0.55, "guest_Bader_charge_e": -0.12, "segregation_energy_eV": -0.04}}, {"form": "in place of Cu, 2.3 Å from the plane (the tightest site)", "such_places_per_nm2": 6.02, "r²SCAN": {"site_without_the_guest": {"neighbours": "12 Cu at a mean 2.50 Å", "Voronoi_volume_A3": 11.0}, "guest_to_neighbours_A": {"Cu": [2.51, 2.51, 2.54, 2.55, 2.57, 2.57, 2.57, 2.57, 2.58, 2.59, 2.6, 2.66]}, "guest_Voronoi_volume_A3": 12.0, "largest_move_of_the_host_A": 0.14, "guest_Bader_charge_e": -0.19, "segregation_energy_eV": 0.22}}], "lowest_form": {"segregation_energy_eV": {"r²SCAN": -0.49, "PBEsol": -0.48, "RPBE": -0.41}, "agreement": "The methods agree on the sign. In r²SCAN, PBEsol and RPBE the boundary binds the guest. They span 0.08 eV, or 16% of the largest."}, "cohesion": {"method": "The cell is parted at the weakest cut that was found for the clean boundary (others may be as weak) by 13 Å of vacuum, with a dipole correction, and relaxed. The change in the work of separation is the guest's energy on the faces less that in its lowest form at the boundary (Rice and Wang's measure), so a positive one strengthens it and a negative one embrittles it. This is ideal brittle parting, with no plasticity, and it matters only as far as the guest gathers there. r²SCAN relaxed 7 of the potential's forms on the faces.", "lab_check": "This sort passed its lab check, of the sign of a guest's effect on cohesion in metals. Most of those measurements are loose, and the size of the change is unchecked.", "with_the_guest_in_its_lowest_form_on_or_just_under_either_face": {"form": "in place of Cu, 0.7 Å beneath the outermost plane of a face, though open to the vacuum", "r²SCAN": {"site_without_the_guest": {"neighbours": "8 Cu at a mean 2.54 Å"}, "guest_to_neighbours_A": {"Cu": [2.59, 2.6, 2.65, 2.67, 2.71, 2.71, 2.71, 2.71]}, "largest_move_of_the_host_A": 0.09, "guest_Bader_charge_e": -0.1, "change_in_work_function_eV": -0.03, "segregation_energy_eV": -0.8}, "change_in_work_of_separation_eV_per_guest": {"r²SCAN": -0.31, "PBEsol": -0.26, "RPBE": -0.27}, "at_this_coverage": {"r²SCAN": {"J_m2": -0.05, "percent_of_the_clean_work": -1.6}}, "agreement": "The methods agree on the sign. In r²SCAN, PBEsol and RPBE it lowers the work of separation of the boundary. They span 0.05 eV, or 16% of the largest."}, "with_the_guest_left_where_that_cut_finds_it": "That cut misses the guest, which stays 3.0 Å under a face."}, "structure": {"about": "The lowest form at the boundary, relaxed in r²SCAN, in Å, from the guest outwards. The boundary is normal to z.", "cell": [[7.585, 0.0, 0.0], [0.0, 13.138, 0.0], [0.0, 0.0, 24.966]], "atoms": "Ag 0.00 0.00 0.00; Cu 2.58 -0.01 -0.02; Cu -2.58 -0.01 -0.02; Cu 1.27 -2.12 1.01; Cu -0.01 2.65 0.32; Cu -1.28 -2.12 1.01; Cu 1.27 1.28 2.03; Cu -1.28 1.28 2.03; Cu -1.27 -0.66 -2.32; Cu 1.28 -0.66 -2.32; Cu -1.28 1.74 -1.68; Cu 1.28 1.74 -1.68; Cu 0.00 -2.48 -1.20; Cu -0.01 -0.83 2.71; Cu 2.52 2.60 0.31; Cu -2.53 2.60 0.31; Cu 2.52 -2.44 -1.17; Cu -2.53 -2.44 -1.17; Cu 2.52 -0.82 2.68; Cu -2.53 -0.82 2.68; Cu 0.01 1.02 -3.72; Cu 3.79 -2.07 0.99; Cu 3.79 1.23 1.97; Cu -3.79 -0.66 -2.28; Cu 3.79 1.71 -1.65; Cu 1.26 -4.30 -0.10; Cu -1.28 -4.30 -0.10; Cu 1.26 4.16 -1.30; Cu -1.27 4.16 -1.30; Cu 1.25 3.78 2.25; Cu -0.01 -4.08 2.05; Cu -1.28 3.78 2.25; Cu 1.26 0.52 4.38; Cu -1.27 0.52 4.38; Cu 0.01 -1.40 -4.38; Cu -2.53 1.02 -3.72; Cu 2.54 1.02 -3.72; Cu 1.27 -3.15 -3.27; Cu -1.27 -3.15 -3.27; Cu -0.01 2.62 3.96; Cu 0.00 3.41 -3.30; Cu 1.25 -2.80 3.67; Cu -1.28 -2.80 3.67; Cu -0.01 5.11 0.66; Cu 2.52 -4.08 2.05; Cu -2.54 -4.08 2.05; Cu -2.53 -1.40 -4.38; Cu 2.54 -1.40 -4.38; Cu 2.52 2.62 3.95; Cu -2.53 3.41 -3.30; Cu 2.53 3.41 -3.30; Cu -2.54 2.62 3.95; Cu -0.01 -4.93 -2.20; Cu -0.02 -1.44 5.24; Cu 2.51 5.09 0.65; Cu 3.78 -4.29 -0.10; Cu -2.54 5.09 0.65; Cu 3.78 4.14 -1.29; Cu 3.78 3.76 2.23; Cu 3.78 0.52 4.36; Cu -1.25 0.25 -5.71; Cu 1.28 0.25 -5.71; Cu 3.79 -3.15 -3.26; Cu 2.52 -4.92 -2.19; Cu -2.54 -4.92 -2.19; Cu 3.78 -2.79 3.66; Cu 2.51 -1.43 5.24; Cu -2.54 -1.43 5.24; Cu -1.26 2.66 -5.30; Cu 1.27 2.66 -5.30; Cu 1.26 -6.13 1.58; Cu -1.28 -6.13 1.58; Cu -0.01 5.80 -2.86; Cu -0.01 5.70 3.27; Cu 0.00 -3.87 -5.35; Cu 1.25 2.32 6.08; Cu -1.28 2.32 6.08; Cu 1.25 6.56 -0.86; Cu -1.28 6.56 -0.86; Cu 1.26 -5.38 3.99; Cu -1.27 -5.38 3.99; Cu -0.01 -3.93 5.59; Cu -3.78 0.25 -5.72; Cu -1.26 -2.05 -6.44; Cu 1.27 -2.05 -6.44; Cu 1.25 0.02 6.79; Cu -1.28 0.02 6.79; Cu 1.26 4.59 5.05; Cu 2.52 5.80 -2.86; Cu -1.27 4.59 5.05; Cu -2.53 5.80 -2.86; Cu 2.52 5.70 3.27; Cu -3.78 2.66 -5.30; Cu -2.54 5.70 3.27; Cu -2.53 -3.87 -5.35; Cu 2.53 -3.87 -5.35; Cu -1.26 5.10 -4.93; Cu 1.27 5.10 -4.93; Cu 1.26 -5.67 -4.28; Cu -1.27 -5.67 -4.28; Cu 2.52 -3.93 5.59; Cu -2.53 -3.93 5.59; Cu 3.78 -6.13 1.57; Cu 0.01 1.71 -7.24; Cu 3.78 2.32 6.07; Cu 3.78 6.56 -0.86; Cu 1.26 -2.39 7.19; Cu -1.27 -2.39 7.19; Cu 3.79 -5.38 3.99; Cu -3.78 -2.05 -6.45; Cu 3.77 0.02 6.78; Cu 3.79 4.59 5.05; Cu -2.51 1.71 -7.24; Cu 2.54 1.71 -7.24; Cu -3.79 5.10 -4.93; Cu 3.79 -5.67 -4.28; Cu 0.01 4.21 -6.89; Cu -1.25 -0.22 -8.13; Cu 1.27 -0.22 -8.13; Cu 0.00 4.14 7.17; Cu -0.01 1.65 8.14; Cu -2.52 4.21 -6.90; Cu 2.54 4.21 -6.90; Cu 3.78 -2.39 7.19; Cu 2.52 4.14 7.17; Cu -2.53 4.14 7.17; Cu 2.52 1.65 8.14; Cu -2.54 1.65 8.14; Cu -1.26 -4.30 -7.49; Cu 1.27 -4.30 -7.49; Cu -0.01 -0.76 8.78; Cu 0.00 -6.51 5.99; Cu 0.01 -2.30 -8.57; Cu -3.78 -0.22 -8.13; Cu -1.26 -4.82 7.57; Cu 1.27 -4.82 7.57; Cu 0.00 -6.33 -6.52; Cu 2.52 -0.76 8.78; Cu -2.54 -0.76 8.78; Cu 2.53 -6.51 5.99; Cu -2.53 -6.51 5.99; Cu -2.52 -2.30 -8.57; Cu 2.54 -2.30 -8.57; Cu -1.25 3.07 -8.81; Cu 1.27 3.07 -8.81; Cu -3.78 -4.30 -7.49; Cu -2.52 -6.33 -6.52; Cu 2.53 -6.33 -6.52; Cu 0.00 -3.14 9.20; Cu -3.79 -4.82 7.57; Cu 0.01 1.12 -9.81; Cu 1.26 3.41 9.22; Cu -1.27 3.41 9.22; Cu -2.53 -3.14 9.20; Cu 2.53 -3.14 9.20; Cu -3.78 3.07 -8.81; Cu -2.52 1.12 -9.81; Cu 2.54 1.12 -9.81; Cu -1.26 5.96 8.20; Cu 1.27 5.96 8.20; Cu -1.25 5.62 -8.52; Cu 1.27 5.62 -8.52; Cu 1.26 0.89 10.22; Cu -1.27 0.89 10.22; Cu 3.79 3.41 9.22; Cu -1.25 -0.95 -10.53; Cu 1.27 -0.95 -10.53; Cu 0.01 -5.45 -9.24; Cu -3.79 5.96 8.20; Cu -3.78 5.62 -8.52; Cu -1.25 -3.50 -10.24; Cu 1.27 -3.50 -10.24; Cu 3.79 0.89 10.22; Cu 1.26 -1.46 10.84; Cu -1.26 -1.46 10.84; Cu -2.52 -5.45 -9.24; Cu 2.54 -5.45 -9.24; Cu 0.01 -5.52 9.63; Cu -3.78 -0.95 -10.53; Cu 0.01 4.27 -10.48; Cu -2.52 -5.52 9.63; Cu 2.54 -5.52 9.63; Cu -3.78 -3.50 -10.24; Cu 0.01 5.19 10.28; Cu -3.79 -1.46 10.84; Cu -2.52 4.27 -10.48; Cu 0.00 2.70 11.28; Cu 2.54 4.27 -10.48; Cu -2.52 5.19 10.28; Cu 2.54 5.19 10.28; Cu -1.26 2.28 -11.56; Cu 1.27 2.28 -11.56; Cu -2.52 2.70 11.28; Cu 2.53 2.70 11.28; Cu -1.26 -3.90 11.21; Cu 1.27 -3.90 11.21; Cu -3.78 2.28 -11.55; Cu 0.01 -2.36 -12.16; Cu 0.00 0.23 12.44; Cu -3.78 -3.90 11.21; Cu -2.52 -2.36 -12.16; Cu 2.54 -2.36 -12.16; Cu -1.25 6.35 -10.92; Cu 1.27 6.35 -10.92; Cu -2.53 0.23 12.44; Cu 2.53 0.23 12.44; Cu 0.01 -4.85 -11.81; Cu -2.51 -4.85 -11.81; Cu 2.54 -4.85 -11.81; Cu -3.78 6.35 -10.92; Cu -1.25 4.53 12.35; Cu 1.27 4.53 12.35; Cu -1.25 -6.31 11.62; Cu 1.28 -6.31 11.62; Cu -3.78 4.53 12.35; Cu -3.78 -6.31 11.62"}, "run_times": ["relaxations with the learned potential PET-MAD, which propose the guest's sites, 3 runs (108 to 216 atoms): 132 to 432 s each on 16 vCPUs (AMD EPYC, Intel Xeon).", "r²SCAN relaxation, 4 runs (108 to 109 atoms): 87 to 290 s each on 8 vCPUs (AMD EPYC).", "r²SCAN single point, with a search for lower electronic states, in the DFT code (108 atoms): 354 s on 16 vCPUs (AMD EPYC).", "r²SCAN single point, with a search for lower electronic states, in the DFT code (108 atoms): 40 s on one H200.", "PBEsol stresses of the perfect crystal, for its lattice, in the DFT code (1 atoms): 4 s on 16 vCPUs (AMD EPYC).", "PBEsol single point, with a search for lower electronic states, in the DFT code, 2 runs (108 atoms): 292 to 319 s each on 8 vCPUs (AMD EPYC).", "RPBE stresses of the perfect crystal, for its lattice, in the DFT code (1 atoms): 5 s on 16 vCPUs (AMD EPYC).", "RPBE single point, with a search for lower electronic states, in the DFT code, 2 runs (108 atoms): 348 to 466 s each on 8 vCPUs (AMD EPYC).", "r²SCAN relaxation, 11 runs (216 atoms): 125 to 525 s each on 16 vCPUs (AMD EPYC, AMD EPYC 9755, Intel Xeon).", "r²SCAN single point, with a search for lower electronic states, in the DFT code, 4 runs (216 atoms): 59 to 104 s each on one H100.", "r²SCAN single point, with a search for lower electronic states, in the DFT code, 8 runs (216 atoms): 633 to 2,491 s each on 32 vCPUs (AMD EPYC, AMD EPYC 9755, Intel Xeon).", "PBEsol single point, with a search for lower electronic states, in the DFT code, 4 runs (216 atoms): 27 to 34 s each on one H100.", "PBEsol single point, with a search for lower electronic states, in the DFT code (216 atoms): 695 s on 16 vCPUs (AMD EPYC).", "RPBE single point, with a search for lower electronic states, in the DFT code, 4 runs (216 atoms): 29 to 51 s each on one H100.", "RPBE single point, with a search for lower electronic states, in the DFT code (216 atoms): 2,165 s on 16 vCPUs (Intel Xeon).", "r²SCAN relaxation, 8 runs (216 to 217 atoms): 13 to 20 s each on one H100."]}